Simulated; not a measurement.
{"material": "P-3m1 Sc₂C(01-11) on I-42m Cu₂HgGeS₄(110)", "family": "metals on semiconductors and insulators", "design": {"substrate": "Cu2HgGeS4", "film": "Sc2C", "fit": 1}, "method": "One abrupt interface between two stoichiometric slabs in vacuum, at 0 K, with the film strained to the substrate. Each crystal was relaxed beforehand in r²SCAN+rVV10 in VASP. The learned potential PET-MAD ranked its faces and endings, and with D3 chose the arrangement, and but for a ferromagnet set the film's thinning and inner displacements and each slab's far face, which DFT holds as they are. r²SCAN+rVV10 in our DFT code (PAW, 480 eV, dipole correction) relaxed up to 6 Å on each side of the interface, and the same atoms of each slab alone, for up to three pairs of endings. The values are those of the pair with the highest work of separation less what its two cuts cost in the potential. Band edges are those of the unstrained bulk crystals in HSE06, plus any spin–orbit shift from r²SCAN in VASP, lined up by the atoms' potentials in each slab's middle, and followed to the interface along any field there.", "check_against_measurements": {"summary": "The barriers were compared with published measurements on 249 pairs, whatever face was measured and with a pair's two barriers related by its measured gap, and were 0.45 eV off for electrons and 0.53 for holes (root mean square), with the largest misses on wide gaps. Their differences between two substrates under one metal beat predicting none, though for electrons only narrowly without the gaps of over 5 eV, but those between two metals on one substrate didn't: they were 0.44 eV off against 0.38, though 70% of those measured at 0.2 eV or more had the right sign. The works were compared with those of 62 pairs, mostly from liquid drops on ceramics or glass and then raised by 28% (the median by which the solid metals' calculated surface energies exceed their liquids' measured surface tensions), and were 0.76 J/m² too high on average, most of all on nitrides, SiC and diamond, and their differences were worse than predicting none (1.04 against 0.54 J/m²). The dipole is unchecked. Where two metals' barriers were calculated to differ by 0.65 eV or more, the measured difference was typically a third of that, so a ranking of metals is the calculation's, and may not hold in real contacts. The 25 electron barriers that were calculated at 0.6 eV or less, with 1.5 eV or more for holes, were 0.5 eV too low on average. About a fifth of the library was added after this comparison: most of its magnets, ordered alloys and semimetals, every crystal of over 24 atoms, and those with Pr, Nd or a noble gas. Eleven electron barriers with those metals, seven of them Cr's, were then 0.77 eV off, or 0.43 without Cr on BN, which was 2.2 eV too low. Three more were stopped unfinished.", "properties": {"electron barrier": {"bar": "missed, with an error in a change of substrate of 0.63 eV, against a bar of 0.40 and 1.31 for predicting no change", "least_change_taken_as_resolved": "0.65 eV"}, "hole barrier": {"bar": "missed, with an error in a change of substrate of 0.80 eV, against a bar of 0.40 and 1.71 for predicting no change", "least_change_taken_as_resolved": "0.8 eV"}}, "failed": {"a barrier's change between two metals on one substrate": "an error of 0.44 eV, against a bar of 0.40 and 0.38 for predicting no change", "work of separation": "an error in a change of 1.04 J/m², against a bar of 0.45 and 0.54 for predicting no change"}}, "known_limit": "An outer plane is only partly filled on Cu₂HgGeS₄(110) (which keeps CuS of a plane of Cu₂S₂). Such a face's bare levels may be far from a real surface's, and so may the line-up where the crystals hardly bond. Against measurements of liquid metals on crystals with a gap, this method's works of separation did worse than predicting no change. They are those of ideal, clean faces, and can be many times the measured ones, above all on diamond, SiC and nitrides. Our DFT code often warns that a k-mesh, which is shifted off Γ, lacks the crystal's symmetry. For 107 bulk crystals with that warning, the HSE06 gaps were within 0.1 eV of VASP's. Its effect on the slabs is untested.", "warnings": ["Spin–orbit coupling may close or invert Cu₂HgGeS₄'s gap, which these edges don't allow for, so they may be out by a few tenths of an eV.", "Nothing tests whether the two crystals would react, or whether this interface could be grown. Other faces, endings or oxygen contents can give very different values."], "caution": "Some of these results are doubtful; see the notes after them.", "substrate": {"formula": "Cu2HgGeS4", "space_group": "I-42m", "lattice_lengths_A": [5.491, 5.491, 10.44], "face": "(110)", "cells_in_the_ending": 1, "outer_planes_before_relaxing": "CuS, HgGeS₂ at 1.9 Å", "hse06_gap_eV": 1.08, "spin_orbit_coupling_included": true, "bare_ionisation_energy_eV": 6.09, "bare_electron_affinity_eV": 5.01}, "film": {"formula": "Sc2C", "space_group": "P-3m1", "lattice_lengths_A": [3.322, 3.322, 5.645], "face": "(01-11)", "cells_in_the_ending": 1, "outer_planes_before_relaxing": "ScC, Sc at 0.6 Å, ScC at 2.7 Å", "bare_work_function_eV": 3.22}, "fit": "2 cells of Sc₂C(01-11) on 1 of Cu₂HgGeS₄(110), with [1-213] along [1-11], in 40.5 Å² and 78 atoms; the film is strained by +0.1% and −3.8% in the plane and +1.2% along its normal", "values": {"electron_barrier_eV": 0.17, "hole_barrier_eV": 0.92, "work_of_separation_J_per_m2": 2.56, "shortest_distance_across_A": 1.98, "interface_dipole_eV": -1.95}, "standard_errors": {"electron_barrier_eV": 0.2, "hole_barrier_eV": 0.2}, "definitions": {"electron_barrier_eV": "The substrate's conduction edge less the Fermi level.", "hole_barrier_eV": "The Fermi level less the substrate's valence edge.", "work_of_separation_J_per_m2": "The energy to part the interface into two relaxed slabs, with the film still strained.", "shortest_distance_across_A": "The shortest distance between an atom of the substrate and one of the film.", "interface_dipole_eV": "How far joining raises the film's levels against the substrate's, from where a common vacuum level puts them.", "standard_errors": "Rough allowances for tied endings, a field in a slab or charge in r²SCAN's bands. They aren't statistical, and leave out the method's own error."}, "search": ["the learned potential PET-MAD, with D3's dispersion, relaxed 32 placings, and has a work of separation of 2.66 J/m² for this one", "Cu₂HgGeS₄ ends, before relaxing and in one cell of its face, in CuS, HgGeS₂ at 1.9 Å", "Sc₂C ends, before relaxing and in one cell of its face, in ScC, Sc at 0.6 Å, ScC at 2.7 Å"], "other_endings": [], "bonding": "shortest distance across 1.98 Å (C–Cu, the film's atom first); contacts within 1.17 times their covalent radii and 0.7 Å of both atoms' shortest: C–Cu 2.5 per nm² at 1.98 Å, Sc–S 9.9 per nm² at 2.53–2.87 Å, Sc–Hg 4.9 per nm² at 2.93–3.15 Å", "structure": {"cell_A": [[6.506, 0.0, 0.0], [-1.871, 6.231, 0.0], [0.0, 0.0, 50.4]], "symbols": "Cu S Hg Ge S S S Cu Cu S Hg Ge S S S Cu Cu S Hg Ge S S S Cu Cu S Hg Ge S S S Cu Cu S Hg Ge S S S Cu Cu S Hg Ge S S S Cu Sc C Sc Sc C Sc Sc C Sc Sc C Sc Sc C Sc Sc C Sc Sc C Sc Sc C Sc Sc C Sc Sc C Sc", "substrate_atoms": 48, "positions_from_the_learned_potential_A": [[3.71, 0.48, 8.43], [5.65, 0.71, 7.64], [2.74, 3.1, 10.04], [6.45, 0.01, 9.52], [2.13, 0.64, 9.82], [4.92, 4.01, 9.52], [5.41, 0.83, 11.39], [5.5, 3.14, 11.55], [1.45, 6.19, 11.67], [1.16, 3.95, 11.82], [0.0, 0.0, 13.56], [2.32, 3.12, 13.56], [4.5, 3.67, 13.56], [2.41, 0.87, 13.56], [1.18, 3.96, 15.3], [3.25, 0.0, 15.5], [-0.94, 3.12, 15.5], [5.37, 0.84, 15.69], [2.32, 3.12, 17.44], [0.0, 0.0, 17.44], [2.18, 0.56, 17.44], [4.73, 3.98, 17.44], [5.37, 0.84, 19.19], [-0.94, 3.12, 19.38], [3.25, 0.0, 19.38], [1.18, 3.96, 19.57], [0.0, 0.0, 21.32], [2.32, 3.12, 21.32], [4.5, 3.67, 21.32], [2.41, 0.87, 21.32], [1.18, 3.96, 23.07], [3.25, 0.0, 23.26], [5.57, 3.12, 23.26], [5.37, 0.84, 23.46], [2.32, 3.12, 25.2], [0.0, 0.0, 25.2], [2.18, 0.56, 25.2], [4.73, 3.98, 25.2], [5.42, 0.78, 26.98], [5.56, 3.04, 27.12], [3.26, 0.05, 27.2], [1.12, 3.99, 27.27], [6.29, 0.42, 29.57], [2.35, 3.13, 28.9], [4.43, 3.92, 28.93], [2.55, 0.94, 29.28], [1.17, 4.13, 30.67], [5.32, 2.62, 30.47], [4.51, 5.81, 42.76], [4.58, 0.73, 42.42], [1.69, 4.96, 42.22], [4.68, 0.75, 40.18], [1.79, 4.97, 39.97], [-0.15, 6.08, 39.7], [2.0, 5.0, 37.73], [0.06, 6.13, 37.41], [-0.95, 4.15, 37.1], [0.28, 6.21, 35.12], [-0.71, 4.21, 34.87], [3.83, 5.33, 34.63], [-0.57, 4.29, 32.62], [4.98, 2.26, 32.37], [4.12, 0.27, 31.6], [5.44, 2.69, 42.76], [3.64, 3.85, 42.42], [2.62, 1.85, 42.22], [3.74, 3.87, 40.18], [2.72, 1.86, 39.97], [0.78, 2.97, 39.7], [2.93, 1.88, 37.73], [0.99, 3.02, 37.41], [-0.01, 1.04, 37.1], [1.22, 3.07, 35.16], [0.22, 1.09, 34.84], [4.78, 2.18, 34.55], [0.36, 1.1, 32.52], [3.96, 5.36, 32.46], [3.11, 3.41, 32.1]], "relaxed_positions_A": [[3.71, 0.48, 8.43], [5.65, 0.71, 7.64], [2.74, 3.1, 10.04], [6.45, 0.01, 9.52], [2.13, 0.64, 9.82], [4.92, 4.01, 9.52], [5.41, 0.83, 11.39], [5.5, 3.14, 11.55], [1.45, 6.19, 11.67], [1.16, 3.95, 11.82], [0.0, 0.0, 13.56], [2.32, 3.12, 13.56], [4.5, 3.67, 13.56], [2.41, 0.87, 13.56], [1.18, 3.96, 15.3], [3.25, 0.0, 15.5], [-0.94, 3.12, 15.5], [5.37, 0.84, 15.69], [2.32, 3.12, 17.44], [0.0, 0.0, 17.44], [2.18, 0.56, 17.44], [4.73, 3.98, 17.44], [5.37, 0.84, 19.19], [-0.94, 3.12, 19.38], [3.25, 0.0, 19.38], [1.18, 3.96, 19.57], [0.0, 0.0, 21.32], [2.32, 3.12, 21.32], [4.5, 3.67, 21.32], [2.41, 0.87, 21.32], [1.18, 3.96, 23.07], [3.25, 0.0, 23.26], [5.57, 3.12, 23.26], [5.37, 0.84, 23.46], [2.32, 3.12, 25.2], [0.0, 0.0, 25.2], [2.18, 0.56, 25.2], [4.73, 3.98, 25.2], [5.43, 0.79, 26.97], [5.54, 3.06, 27.13], [3.26, 0.02, 27.18], [1.12, 3.97, 27.28], [6.35, 0.48, 29.57], [2.38, 3.1, 28.89], [4.44, 3.92, 28.97], [2.6, 0.91, 29.26], [1.12, 4.08, 30.68], [5.47, 2.69, 30.53], [4.36, 5.78, 42.88], [4.44, 0.71, 42.54], [1.54, 4.94, 42.35], [4.53, 0.73, 40.31], [1.64, 4.95, 40.1], [-0.29, 6.06, 39.82], [1.85, 4.97, 37.85], [-0.08, 6.11, 37.53], [-1.09, 4.13, 37.22], [0.18, 6.2, 35.27], [-0.8, 4.19, 34.96], [3.75, 5.33, 34.63], [-0.53, 4.3, 32.74], [4.99, 2.26, 32.41], [4.21, 0.3, 31.56], [5.3, 2.66, 42.88], [3.5, 3.82, 42.54], [2.48, 1.82, 42.35], [3.6, 3.84, 40.31], [2.58, 1.83, 40.1], [0.64, 2.94, 39.82], [2.79, 1.86, 37.85], [0.85, 2.99, 37.53], [-0.15, 1.01, 37.22], [1.12, 3.06, 35.29], [0.14, 1.08, 34.93], [4.71, 2.18, 34.58], [0.39, 1.13, 32.6], [4.01, 5.38, 32.46], [3.18, 3.45, 32.02]], "largest_force_eV_per_A": 0.046}, "notes_on_the_results": {"warnings": ["The Fermi level has reached r²SCAN's own conduction band, whose carriers hold it back, so the barriers are less sure. The edges are read just behind the relaxed atoms."]}, "run_times": ["structure search with the learned potential PET-MAD and D3 (78 atoms): 115 s on 16 vCPUs (Intel Xeon).", "r²SCAN+rVV10 potentials and edges of a bulk crystal in our DFT code (8 atoms): 6 s on 16 vCPUs (AMD EPYC).", "HSE06 band edges of a bulk crystal in our DFT code (8 atoms): 14 s on 16 vCPUs (AMD EPYC).", "r²SCAN+rVV10 relaxation of a slab in our DFT code, 3 runs (30 to 78 atoms): 46 to 441 s each on 16 vCPUs (AMD EPYC, Intel Xeon).", "r²SCAN+rVV10 single point of a slab in our DFT code, 3 runs (30 to 78 atoms): 36 to 209 s each on 16 vCPUs (AMD EPYC)."]}